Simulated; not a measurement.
{"title": "Ordered monolayers of R–PO(OH)₂ (R = octadecyl) on bare tetragonal W₂N(001), of the β-Mo₂N type", "method": "Plane-wave PAW DFT in VASP 6.6.1, at 0 K with no vibrations. rev-vdW-DF2 relaxed the structures, and r²SCAN+rVV10, optB88-vdW and BEEF-vdW are single points on those. The three vdW-DFs use VASP's recommended PAW datasets at 500 eV, and r²SCAN+rVV10 harder ones at 600 eV. The single points have real-space projectors, a dipole correction and on a metal a finer mesh of k-points than the relaxations. Smearing is Gaussian, of 0.15 eV on a metal and otherwise 0.03, and energies are extrapolated to none. At each density, rigid molecules with extended chains were packed from random starts, the learned potential PET-MAD-S with D3 relaxed and varied the best of those, and DFT relaxed the lowest few. The free molecule is the lowest of up to four conformers, with its chain extended. A second search on the potential began from the lowest arrangements of the heads and their protons that it had found with ethyl tails.", "known_errors": "This kind of calculation missed our marks against measured monolayers, each of which was compared at its measured density, or else at the one with the lowest energy per molecule. For 33 layers the change of work function was off by 0.5 to 0.6 eV (69 to 87%, by the functional), mostly too negative, which is about as poor as guessing one value. Only 8 of those were measured from a clean face, and there rev-vdW-DF2 was off by 0.4 eV (56%). The tilts of 22 were off by 23° (109%), mostly too large. The thicknesses of 13 were off by 18%, and the densities of 18 by 19%, both mostly too small. The energies are unchecked. A second, harder search of 55 random layers found a packing over 0.1 eV lower for 3 of them, by up to 0.3 eV (16%). It moved their changes of work function, which depend strongly on the packing, by about 0.14 eV (12%) on average, and by up to 1.6 eV. Finer k-points moved 16 layers' energies by at most 0.02 eV (0.3% on average). The layer is a perfect crystal with at most three molecules in its cell, on a flat face. So small a cell can space the heads unevenly, which overstates a layer's crowding. A real layer has disordered chains, domains and pinholes, and may rebuild the face, as thiolates do on Cu, Ag and Au by binding adatoms. The search started from the stated form of the head, with acidic protons free to move, so another form may be lower. No barrier to forming the layer, or to its falling apart, was calculated. The energies leave out the entropy that a gas loses on binding, and any solvent, so they don't by themselves say which density forms. ", "face": {"name": "bare tetragonal W₂N(001), of the β-Mo₂N type", "made": "The slab was cut from the bulk crystal, with 4 atomic layers. The lowest 2 are held at the bulk's places. The best arrangements from annealing with the learned potential PET-MAD-S were at most 0.01 eV lower in DFT. It keeps the lattice constants of r²SCAN+rVV10, and was relaxed again in each layer's own cell.", "caveat": "This ordered crystal is a model of the cubic phase, whose N atoms are disordered.", "known_error": "The values are for the face as it was prepared, unless a doubt says otherwise. "}, "molecule": {"formula": "C₁₈H₃₉O₃P", "smiles": "OP(=O)(O)CCCCCCCCCCCCCCCCCC", "R": "octadecyl"}, "equation": "R–PO(OH)₂ → RPO₃H* + ½ H₂", "notation": "* marks what is on the face, and a negative energy is downhill from the clean face and the gas. A tilt is from the face's normal, and the thickness runs from the clean face's highest atom to each molecule's highest, both other than H, and is averaged over the cell's molecules. The change of work function is that of the vacuum level over the face, against that under the slab.", "layers": [{"molecules_per_nm²": 3.64, "area_per_molecule_Å²": 27.5, "molecules_in_the_cell": 2, "k_points": "5×7", "energy_of_the_equation_per_molecule_eV": {"rev-vdW-DF2": -4.9, "r²SCAN+rVV10": -5.28, "optB88-vdW": -5.62, "BEEF-vdW": -4.03}, "energy_per_area_in_rev-vdW-DF2_eV_per_nm²": -17.9, "work_function_of_the_clean_slab_eV": {"rev-vdW-DF2": 4.23, "r²SCAN+rVV10": 3.92, "optB88-vdW": 4.24, "BEEF-vdW": 4.18}, "tilt_of_each_tail_degrees": [52, 53], "thickness_Å": 17.4, "gauche_bonds_within_the_cell's_tails": 0, "each_molecule's_bonds_to_the_face_Å": ["O–W 2.15, O–W 2.18", "O–W 2.20, O–W 2.23, O–W 2.24"], "packings_relaxed_with_the_potential": 236, "DFT's_other_packings_above_it_eV_per_molecule": [0.02, 0.06, 0.29]}], "structure_of_one_layer": {"molecules_per_nm²": 3.64, "cell_Å": [[-3.026, 9.077, 0.0], [-6.051, 0.0, 0.0], [0.0, 0.0, 54.0]], "atoms_Å": ["W -6.05 3.03 1.00 held", "N -1.51 1.51 1.14 held", "W 0.00 0.00 1.29 held", "W -4.54 1.51 2.96 held", "N -3.03 0.00 3.10 held", "W -7.56 7.56 3.25 held", "W -0.01 0.02 5.14", "N -4.55 7.57 5.06", "W -3.04 6.03 5.34", "W -7.52 7.58 6.93", "N -6.03 6.05 7.29", "W -4.43 7.48 7.15", "W -3.03 -0.00 1.00 held", "N -7.56 7.56 1.14 held", "W -6.05 6.05 1.29 held", "W -4.54 7.56 2.96 held", "N -3.03 6.05 3.10 held", "W -4.54 4.54 3.25 held", "W -6.04 6.04 5.12", "N -1.50 4.52 5.07", "W -6.06 3.01 5.38", "W -4.60 4.51 6.98", "N -3.04 3.07 7.34", "W -1.58 4.63 7.15", "W -3.03 6.05 1.00 held", "N -4.54 4.54 1.14 held", "W -3.03 3.03 1.29 held", "W -1.51 4.54 2.96 held", "N -6.05 3.03 3.10 held", "W -1.51 1.51 3.25 held", "W -3.01 3.02 5.16", "N -4.54 1.51 5.06", "W -2.97 0.04 5.37", "W -1.52 1.51 7.07", "N 0.01 0.02 7.28", "W -4.49 1.50 7.15", "O -1.68 1.42 9.21", "P -2.97 1.59 10.02", "O -4.26 1.12 9.28", "O -3.15 3.07 10.56", "C -2.89 0.58 11.50", "C -1.67 0.78 12.40", "C -1.58 -0.34 13.43", "C -0.30 -0.36 14.27", "C -0.11 -1.68 15.02", "C 1.16 -1.75 15.85", "C 1.38 -3.12 16.49", "C 2.64 -3.18 17.36", "C 2.87 -4.54 18.02", "C 4.11 -4.57 18.91", "C 4.34 -5.92 19.59", "C 5.58 -5.95 20.48", "C 5.81 -7.29 21.17", "C 7.05 -7.31 22.07", "C 7.28 -8.65 22.76", "C 8.51 -8.68 23.67", "C 8.74 -10.04 24.34", "C 9.97 -10.07 25.24", "H -2.75 3.81 9.99", "H -3.83 0.72 12.06", "H -2.89 -0.46 11.12", "H -0.76 0.80 11.78", "H -1.73 1.77 12.90", "H -2.46 -0.31 14.10", "H -1.66 -1.31 12.90", "H 0.58 -0.18 13.62", "H -0.31 0.48 14.99", "H -0.99 -1.86 15.67", "H -0.11 -2.51 14.28", "H 2.03 -1.51 15.21", "H 1.13 -0.97 16.64", "H 1.44 -3.89 15.70", "H 0.50 -3.38 17.11", "H 2.58 -2.40 18.14", "H 3.52 -2.92 16.74", "H 2.95 -5.32 17.24", "H 1.98 -4.81 18.62", "H 5.00 -4.31 18.31", "H 4.03 -3.78 19.68", "H 3.45 -6.18 20.19", "H 4.43 -6.71 18.82", "H 5.49 -5.15 21.25", "H 6.47 -5.69 19.88", "H 5.90 -8.09 20.41", "H 4.92 -7.55 21.78", "H 7.94 -7.04 21.47", "H 6.95 -6.52 22.84", "H 6.39 -8.92 23.35", "H 7.38 -9.45 21.99", "H 8.41 -7.90 24.45", "H 9.41 -8.40 23.08", "H 7.84 -10.31 24.92", "H 8.83 -10.81 23.55", "H 10.88 -9.83 24.67", "H 9.88 -9.33 26.06", "H 10.11 -11.06 25.70", "O -2.11 5.17 9.24", "P -2.62 6.56 9.69", "O -4.00 7.03 9.26", "O -1.49 7.62 9.17", "C -2.48 6.63 11.48", "C -1.08 6.29 12.04", "C -0.89 4.85 12.53", "C 0.42 4.72 13.31", "C 0.65 3.38 13.99", "C 1.91 3.38 14.87", "C 2.14 2.07 15.63", "C 3.39 2.07 16.51", "C 3.61 0.75 17.24", "C 4.86 0.72 18.12", "C 5.08 -0.62 18.82", "C 6.33 -0.66 19.70", "C 6.56 -2.02 20.37", "C 7.80 -2.06 21.26", "C 8.02 -3.41 21.93", "C 9.25 -3.46 22.84", "C 9.47 -4.81 23.51", "C 10.70 -4.85 24.42", "H -1.55 8.63 9.37", "H -2.76 7.67 11.74", "H -3.25 5.98 11.91", "H -0.30 6.51 11.28", "H -0.89 6.97 12.89", "H -1.73 4.58 13.19", "H -0.90 4.14 11.68", "H 1.27 4.92 12.62", "H 0.46 5.52 14.08", "H -0.23 3.12 14.61", "H 0.73 2.58 13.23", "H 2.79 3.59 14.24", "H 1.84 4.21 15.60", "H 2.21 1.23 14.90", "H 1.25 1.85 16.25", "H 3.31 2.90 17.25", "H 4.27 2.30 15.89", "H 3.67 -0.07 16.50", "H 2.72 0.52 17.87", "H 5.75 0.97 17.51", "H 4.79 1.53 18.88", "H 4.20 -0.87 19.43", "H 5.15 -1.42 18.05", "H 6.26 0.12 20.47", "H 7.22 -0.40 19.09", "H 6.63 -2.80 19.59", "H 5.67 -2.28 20.97", "H 8.70 -1.81 20.65", "H 7.73 -1.27 22.03", "H 7.12 -3.67 22.53", "H 8.10 -4.20 21.16", "H 9.17 -2.67 23.61", "H 10.15 -3.21 22.24", "H 8.57 -5.07 24.10", "H 9.55 -5.60 22.74", "H 11.61 -4.62 23.85", "H 10.62 -4.11 25.23", "H 10.83 -5.85 24.88"]}, "run_times": ["rev-vdW-DF2 relaxation of a molecule in VASP, with the learned potential PET-MAD-S choosing the steps, 3 runs (61 atoms): 573 to 789 s each on 32 vCPUs (AMD EPYC).", "single points of a molecule in VASP, in rev-vdW-DF2, optB88-vdW, BEEF-vdW (61 atoms): 480 s on 32 vCPUs (AMD EPYC).", "single points of a molecule in VASP, in r²SCAN+rVV10 (61 atoms): 666 s on 32 vCPUs (Intel Xeon).", "rev-vdW-DF2 relaxation of a molecule in VASP, with the learned potential PET-MAD-S choosing the steps (2 atoms): 160 s on 8 vCPUs (AMD EPYC).", "single points of a molecule in VASP, in rev-vdW-DF2, optB88-vdW, BEEF-vdW (2 atoms): 206 s on 8 vCPUs (AMD EPYC).", "single points of a molecule in VASP, in r²SCAN+rVV10 (2 atoms): 183 s on 8 vCPUs (AMD EPYC).", "search over packings with the learned potential PET-MAD-S and D3, 6 runs (60 to 156 atoms): 535 to 2,286 s each on 32 vCPUs (AMD EPYC, Intel Xeon).", "rev-vdW-DF2 relaxation in VASP, with the learned potential PET-MAD-S choosing the steps, 4 runs (156 atoms): 6,783 to 10,416 s each on 32 vCPUs (AMD EPYC, Intel Xeon).", "rev-vdW-DF2 relaxation in VASP, with the learned potential PET-MAD-S choosing the steps, 2 runs (36 atoms): 4,279 to 4,309 s each on 16 vCPUs (AMD EPYC).", "single points in VASP, in rev-vdW-DF2, optB88-vdW, BEEF-vdW (156 atoms): 7,237 s on 32 vCPUs (AMD EPYC).", "single points in VASP, in r²SCAN+rVV10, 2 runs (36 to 156 atoms): 8,366 to 11,587 s each on 32 vCPUs (AMD EPYC).", "single points in VASP, in rev-vdW-DF2, with spin (156 atoms): 2,935 s on 32 vCPUs (AMD EPYC).", "single points in VASP, in rev-vdW-DF2, optB88-vdW, BEEF-vdW (36 atoms): 7,923 s on 16 vCPUs (AMD EPYC)."]}